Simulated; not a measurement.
{"property": "how strain changes a point defect's energies", "host": "diamond", "formula": "C", "defect": "Ga on a site of C", "symbol": "Ga_C", "method": "Plane-wave PAW DFT, in a supercell of 256 sites with one k-point away from Γ, Gaussian smearing of 0.01 eV and no symmetry, at 0 K and without vibrations, dispersion or spin–orbit coupling. Each charge starts from its own lowest site, structure and spin, which a search of many sites, rebonded shapes and random moves had found in r²SCAN and HSE06, without strain. HSE06 relaxed the atoms to 0.005 eV/Å without strain, and to 0.01 at each strain of the series. DD-r²SCAN and r²SCAN each moved the atoms again, without strain. Each method has its own lattice and elastic constants, and its cutoff's middle is 390 eV in HSE06, 450 eV in DD-r²SCAN and 450 eV in r²SCAN. DD-r²SCAN is a dielectric-dependent global hybrid on r²SCAN, whose 17.3% of exact exchange is the inverse of r²SCAN's optical permittivity. G₀W₀ gives only the slope of the host's gap, on r²SCAN's orbitals and lattice and among 6×6×6 k-points. Each relaxed cell was searched for lower electronic states, with an open shell's net spin held. A strained one starts from the unstrained structure and magnetic order, so another form may come lower under strain. Dipoles come from the stress less the perfect supercell's, averaged over the defect's own symmetry. Charged formation energies have Kumagai and Oba's correction, with r²SCAN's static permittivity and its slope in the strain. Their dipoles take the band edge's own slope, in place of the program's estimated offset.", "known_error": "Against measurements, and as a share of their mean size, HSE06 missed the volumes of 12 dopants in Si, Ge, GaAs and diamond by 20% on average, the pressure shifts of 16 levels in Si, Ge, GaAs and InP by 19%, and the traceless dipoles of 6 defects in Si and diamond by 26%, with every clear sign right. Most of those levels' shifts are largely the band's own. No other host was checked, and so no oxide or nitride.", "definitions": "Strain and stress are positive in tension. The conventional cell's a lies along x and its b in the plane of x and y, and tensors are listed as xx, yy, zz, yz, xz and xy. The elastic dipole is minus the formation energy's slope in the strain, with the atoms' chemical potentials fixed. The relaxation volume is that energy's slope in the pressure, where 1 Å³ is 6.24 meV/GPa. It's the crystal's change of volume at a fixed number of sites. An atom's listed neighbours are only its nearest, and may leave out bonds that are over about a tenth longer. A charged defect's values depend on where its electrons go, and have the Fermi level tied to the valence band's top unless they name the conduction band. Where a strain splits either edge, dipoles and slopes take its mean, while the series takes the highest valence state and the lowest conduction one. Under biaxial strain the crystal is a film on the named plane with a free face, and under uniaxial stress a bar along the named direction with free sides, both by linear elasticity. Slopes are for the printed orientation under each equivalent plane or direction. The series takes at each sign the one that lowers the energy most, as if the defect could turn. Each charge is oriented and turned by itself, so the difference of two charges' printed slopes needn't be a level's.", "notes": ["At a biaxial strain of +1% in HSE06, the charge +1 may have changed its form, as its energy is 16 meV lower than the stresses account for."], "host_crystal": {"space_group": "Fd-3m", "a_b_c_Å": {"HSE06": [3.545, 3.545, 3.545], "DD-r²SCAN": [3.546, 3.546, 3.546], "r²SCAN": [3.56, 3.56, 3.56]}, "volume_per_atom_Å3": {"HSE06": 5.57, "DD-r²SCAN": 5.57, "r²SCAN": 5.64}, "bulk_modulus_GPa": {"HSE06": 471, "DD-r²SCAN": 471, "r²SCAN": 451}, "elastic_constants_in_HSE06_GPa": {"C11": 1138, "C12": 137, "C44": 609}, "band_gap_eV": {"HSE06": 5.33, "DD-r²SCAN": 5.62, "r²SCAN": 4.36}, "gap_under_pressure_meV_per_GPa": {"HSE06": 5.3, "DD-r²SCAN": 5.4, "r²SCAN": 5.1, "G₀W₀": 6.2}, "dipole_to_add_per_unit_charge_for_the_conduction_band_in_HSE06_eV": [2.5, 2.5, 2.5, 0.0, 0.0, 0.0]}, "states": [{"charge": 1, "net_spin_μB": 2, "structure_in_HSE06": {"point_group_within_0.04_Å": "3m", "in_words": "One Ga has 4 C at 1.75 to 1.82 Å, and lies on a site of C, which in the perfect crystal has 4 neighbours at a mean 1.53 Å. The largest moments, in μB, are 0.22 on Ga, 0.22 on C, 0.22 on C and 0.22 on C.", "nearest_atoms_Å": ["Ga 0.00 0.00 0.00", "C 1.01 -1.01 -1.01", "C -1.08 1.08 -1.00", "C -1.08 -1.00 1.08", "C 1.00 1.08 1.08"]}, "Bader_charges_and_volumes_in_HSE06": "Ga +1.35 e and 7.4 Å³", "elastic_dipole_eV": {"HSE06": [31.4, 31.4, 31.4, 3.4, -3.4, -3.4], "DD-r²SCAN": [31.5, 31.5, 31.5, 3.3, -3.3, -3.3], "r²SCAN": [30.7, 30.7, 30.7, 2.9, -2.9, -2.9]}, "relaxation_volume_Å3": {"HSE06": 10.7, "DD-r²SCAN": 10.7, "r²SCAN": 10.9}, "relaxation_volume_with_the_Fermi_level_at_the_conduction_band_Å3": {"HSE06": 11.6, "DD-r²SCAN": 11.6, "r²SCAN": 11.7}, "slopes_of_the_formation_energy": {"meV_per_%_of_biaxial_strain": {"(0 0 1), (0 1 0), (1 0 0)": {"HSE06": -553, "DD-r²SCAN": -561, "r²SCAN": -547}}, "meV_per_%_of_strain_under_uniaxial_stress": {"[1 1 0], [1 0 1], [0 1 -1]": {"HSE06": -240, "DD-r²SCAN": -244, "r²SCAN": -240}, "[1 -1 0], [1 0 -1], [0 1 1]": {"HSE06": -308, "DD-r²SCAN": -311, "r²SCAN": -300}}}}, {"charge": 0, "net_spin_μB": 1, "structure_in_HSE06": {"point_group_within_0.04_Å": "3m", "in_words": "One Ga has 4 C at 1.77 to 1.86 Å, and lies on a site of C, which in the perfect crystal has 4 neighbours at a mean 1.53 Å. The largest moments, in μB, are 0.29 on C and 0.12 on Ga.", "nearest_atoms_Å": ["Ga 0.00 0.00 0.00", "C 1.08 -0.99 -0.99", "C -0.99 1.08 -0.99", "C -0.99 -0.99 1.08", "C 1.07 1.07 1.07"]}, "Bader_charges_and_volumes_in_HSE06": "Ga +1.34 e and 7.3 Å³", "elastic_dipole_eV": {"HSE06": [31.4, 31.4, 31.4, -3.2, -3.2, -3.2], "DD-r²SCAN": [31.5, 31.5, 31.5, -3.2, -3.2, -3.2], "r²SCAN": [30.6, 30.6, 30.6, -3.0, -3.0, -3.0]}, "relaxation_volume_Å3": {"HSE06": 10.7, "DD-r²SCAN": 10.7, "r²SCAN": 10.9}, "slopes_of_the_formation_energy": {"meV_per_%_of_biaxial_strain": {"(0 0 1), (0 1 0), (1 0 0)": {"HSE06": -553, "DD-r²SCAN": -561, "r²SCAN": -546}}, "meV_per_%_of_strain_under_uniaxial_stress": {"[1 1 0], [0 1 1], [1 0 1]": {"HSE06": -241, "DD-r²SCAN": -245, "r²SCAN": -239}, "[1 -1 0], [1 0 -1], [0 1 -1]": {"HSE06": -306, "DD-r²SCAN": -311, "r²SCAN": -299}}}}, {"charge": -1, "net_spin_μB": 0, "structure_in_HSE06": {"point_group_within_0.04_Å": "-43m", "in_words": "One Ga has 4 C at 1.78 Å, and lies on a site of C, which in the perfect crystal has 4 neighbours at a mean 1.53 Å.", "nearest_atoms_Å": ["Ga 0.00 0.00 0.00", "C 1.03 -1.03 -1.03", "C -1.03 1.03 -1.03", "C -1.03 -1.03 1.03", "C 1.03 1.03 1.03"]}, "Bader_charges_and_volumes_in_HSE06": "Ga +1.33 e and 7.2 Å³", "elastic_dipole_eV": {"HSE06": [31.7, 31.7, 31.7, 0.0, 0.0, 0.0], "DD-r²SCAN": [31.8, 31.8, 31.8, 0.0, 0.0, 0.0], "r²SCAN": [30.8, 30.8, 30.8, 0.0, 0.0, 0.0]}, "relaxation_volume_Å3": {"HSE06": 10.8, "DD-r²SCAN": 10.8, "r²SCAN": 11.0}, "relaxation_volume_with_the_Fermi_level_at_the_conduction_band_Å3": {"HSE06": 9.9, "DD-r²SCAN": 10.0, "r²SCAN": 10.1}, "slopes_of_the_formation_energy": {"meV_per_%_of_biaxial_strain": {"(0 0 1), (0 1 0), (1 0 0)": {"HSE06": -558, "DD-r²SCAN": -566, "r²SCAN": -550}}, "meV_per_%_of_strain_under_uniaxial_stress": {"[1 1 0], [1 -1 0], [1 0 -1], [0 1 1], [1 0 1], [0 1 -1]": {"HSE06": -276, "DD-r²SCAN": -280, "r²SCAN": -272}}}}], "levels": [{"transition": "(+1/0)", "notes": ["In r²SCAN it lies outside the gap."], "above_the_valence_band_eV": {"HSE06": 0.07, "DD-r²SCAN": 0.19, "r²SCAN": -0.2}, "growth_of_its_distance_from_the_valence_band_meV_per_GPa": {"HSE06": 0, "DD-r²SCAN": 0, "r²SCAN": 0}, "growth_of_its_distance_from_the_conduction_band_meV_per_GPa": {"HSE06": 5, "DD-r²SCAN": 5, "r²SCAN": 5}}, {"transition": "(0/-1)", "above_the_valence_band_eV": {"HSE06": 1.01, "DD-r²SCAN": 1.13, "r²SCAN": 0.65}, "growth_of_its_distance_from_the_valence_band_meV_per_GPa": {"HSE06": 1, "DD-r²SCAN": 1, "r²SCAN": 1}, "growth_of_its_distance_from_the_conduction_band_meV_per_GPa": {"HSE06": 5, "DD-r²SCAN": 5, "r²SCAN": 5}}], "agreement_of_the_methods": "Each of the defect's volumes and slopes has 3 methods. Of the 15 that aren't close to zero, they agree on every sign, and their range is a median 2% of the largest size.", "series_in_HSE06": {"hydrostatic_pressure": {"volume_change_%": [-1.5, 0.0, 1.5], "pressure_GPa": [7.27, 0.0, -6.85], "band_gap_eV": [5.365, 5.327, 5.29], "charge_+1": {"change_in_formation_energy_meV": [477, 0, -466], "the_same_at_the_conduction_band_meV": [515, 0, -503], "mean_distance_from_Ga_to_its_4_nearest_C_Å": [1.798, 1.806, 1.815]}, "charge_0": {"change_in_formation_energy_meV": [477, 0, -466], "mean_distance_from_Ga_to_its_4_nearest_C_Å": [1.786, 1.794, 1.802]}, "charge_-1": {"change_in_formation_energy_meV": [481, 0, -471], "mean_distance_from_Ga_to_its_4_nearest_C_Å": [1.772, 1.78, 1.787]}, "(+1/0)_above_the_valence_band_eV": [0.073, 0.072, 0.072], "(0/-1)_above_the_valence_band_eV": [1.01, 1.005, 1.001]}, "biaxial_strain_on_(0 0 1)_unless_another_is_named": {"strain_%": [-2.0, -1.0, 0.0, 1.0, 2.0], "stress_GPa": [-26.75, -12.89, 0.0, 11.97, 23.08], "volume_change_per_unit_strain": 1.76, "band_gap_eV": [5.068, 5.2, 5.327, 4.951, 4.59], "rise_of_the_valence_top_beyond_its_mean_slope_meV": [146, 69, 0, 130, 254], "what_spin–orbit_coupling_would_add_to_that_rise_meV": [0, 0, 0, -5, -5], "charge_+1": {"change_in_formation_energy_meV": [1104, 583, 0, -461, -936], "the_same_at_the_conduction_band_meV": [845, 456, 0, -837, -1672], "mean_distance_from_Ga_to_its_4_nearest_C_Å": [1.784, 1.796, 1.806, 1.816, 1.826]}, "charge_0": {"change_in_formation_energy_meV": [1039, 536, 0, -567, -1158], "mean_distance_from_Ga_to_its_4_nearest_C_Å": [1.773, 1.784, 1.794, 1.803, 1.81]}, "charge_-1": {"change_in_formation_energy_meV": [989, 493, 0, -684, -1354], "mean_distance_from_Ga_to_its_4_nearest_C_Å": [1.762, 1.771, 1.78, 1.789, 1.798]}, "(+1/0)_above_the_valence_band_eV": [0.008, 0.026, 0.072, -0.034, -0.15], "notes": ["At +1% and +2%, (+1/0) lies in the valence band, so the charge +1 isn't stable in the gap there, though the supercell holds it."], "(0/-1)_above_the_valence_band_eV": [0.955, 0.963, 1.005, 0.889, 0.81]}, "uniaxial_stress_along_[1 1 0]_unless_another_is_named": {"strain_%": [-1.0, 0.0, 1.0], "stress_GPa": [-12.67, 0.0, 11.93], "volume_change_per_unit_strain": 0.87, "band_gap_eV": [5.246, 5.327, 5.129], "rise_of_the_valence_top_beyond_its_mean_slope_meV": [52, 0, 63], "what_spin–orbit_coupling_would_add_to_that_rise_meV": [-4, 0, -4], "charge_+1": {"direction": ["[1 1 0]", null, "[1 -1 0]"], "change_in_formation_energy_meV": [286, 0, -268], "the_same_at_the_conduction_band_meV": [205, 0, -466], "mean_distance_from_Ga_to_its_4_nearest_C_Å": [1.802, 1.806, 1.812]}, "charge_0": {"direction": ["[1 1 0]", null, "[1 -1 0]"], "change_in_formation_energy_meV": [224, 0, -304], "mean_distance_from_Ga_to_its_4_nearest_C_Å": [1.789, 1.794, 1.799]}, "charge_-1": {"change_in_formation_energy_meV": [225, 0, -338], "mean_distance_from_Ga_to_its_4_nearest_C_Å": [1.775, 1.78, 1.784]}, "(+1/0)_above_the_valence_band_eV": [0.009, 0.072, 0.036], "(0/-1)_above_the_valence_band_eV": [1.007, 1.005, 0.972]}}, "run_times": ["HSE06 relaxation and search for lower states of the perfect supercell, in the DFT code (256 atoms): 571 s on 8 vCPUs (AMD EPYC).", "HSE06 relaxation and search for lower states, in the DFT code, 4 runs (256 atoms): 22 to 49 s each on one H200.", "HSE06 relaxations and searches for lower states under strain of the perfect supercell, in the DFT code, 2 runs (256 atoms): 35 to 40 s each on one H200.", "HSE06 relaxations and searches for lower states under strain of the perfect supercell, in the DFT code, 2 runs (256 atoms): 37 to 60 s each on one H100.", "HSE06 relaxations and searches for lower states under strain, in the DFT code, 3 runs (256 atoms): 118 to 151 s each on one H200.", "DD-r²SCAN relaxation and search for lower states of the perfect supercell, in the DFT code (256 atoms): 37 s on one H200.", "DD-r²SCAN relaxation and search for lower states, in the DFT code, 3 runs (256 atoms): 28 to 45 s each on one H200.", "r²SCAN relaxation and search for lower states of the perfect supercell, in the DFT code (256 atoms): 114 s on 8 vCPUs (AMD EPYC).", "r²SCAN relaxation and search for lower states, in the DFT code, 3 runs (256 atoms): 123 to 476 s each on 8 vCPUs (Intel Xeon)."]}